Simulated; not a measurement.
{"material": "Pnma TiSi(001) on P-4m2 InGaSb₂(100) [zincblende (110)]", "family": "metals on semiconductors and insulators", "design": {"substrate": "InGaSb2", "film": "TiSi", "fit": 1}, "method": "One abrupt interface between two stoichiometric slabs in vacuum, at 0 K, with the film strained to the substrate. Indices are on the axes of each space group's standard setting. Each crystal was relaxed beforehand in r²SCAN+rVV10 in VASP. The learned potential PET-MAD ranked its faces and endings, and with D3 chose the arrangement, and but for magnetic metals and some other magnets set the film's thinning and inner displacements and each slab's far face, which DFT holds as they are. r²SCAN+rVV10 in our DFT code (PAW, 480 eV, dipole correction) relaxed up to 6 Å on each side of the interface, and the same atoms of each slab alone, for up to three pairs of endings. The values are those of the pair with the highest work of separation less the cost of its two cuts, which is the potential's less what the bare slabs gain in DFT. Band edges are those of the unstrained bulk crystals in HSE06, plus any spin–orbit shift from r²SCAN in VASP, lined up by the atoms' potentials in each slab's middle, and followed to the interface along any field there.", "check_against_measurements": {"summary": "The barriers were compared with published measurements on 249 pairs, whatever face was measured and with a pair's two barriers related by its measured gap, and were 0.45 eV off for electrons and 0.53 for holes (root mean square), with the largest misses on wide gaps. Their differences between two substrates under one metal beat predicting none, though for electrons only narrowly without the gaps of over 5 eV, but those between two metals on one substrate didn't: they were 0.44 eV off against 0.38, though 70% of those measured at 0.2 eV or more had the right sign. The works were compared with those of 62 pairs, mostly from liquid drops on ceramics or glass and then raised by 28% (the median by which the solid metals' calculated surface energies exceed their liquids' measured surface tensions), and were 0.76 J/m² too high on average, most of all on nitrides, SiC and diamond, and their differences were worse than predicting none (1.04 against 0.54 J/m²). The dipole is unchecked. Where two metals' barriers were calculated to differ by 0.65 eV or more, the measured difference was typically a third of that, so a ranking of metals is the calculation's, and may not hold in real contacts. The 25 electron barriers that were calculated at 0.6 eV or less, with 1.5 eV or more for holes, were 0.5 eV too low on average. About a fifth of the library was added after this comparison: most of its magnets, ordered alloys and semimetals, every crystal of over 24 atoms, and those with Pr, Nd or a noble gas. Eleven electron barriers with those metals, seven of them Cr's, were then 0.77 eV off, or 0.43 without Cr on BN, which was 2.2 eV too low. Three more were stopped unfinished.", "properties": {"electron barrier": {"bar": "missed, with an error in a change of substrate of 0.63 eV, against a bar of 0.40 and 1.31 for predicting no change", "least_change_taken_as_resolved": "0.65 eV"}, "hole barrier": {"bar": "missed, with an error in a change of substrate of 0.80 eV, against a bar of 0.40 and 1.71 for predicting no change", "least_change_taken_as_resolved": "0.8 eV"}}, "failed": {"a barrier's change between two metals on one substrate": "an error of 0.44 eV, against a bar of 0.40 and 0.38 for predicting no change", "work of separation": "an error in a change of 1.04 J/m², against a bar of 0.45 and 0.54 for predicting no change"}}, "known_limit": "Against measurements of liquid metals on crystals with a gap, this method's works of separation did worse than predicting no change. They are those of ideal, clean faces, and can be many times the measured ones, above all on diamond, SiC and nitrides.", "warnings": ["Under this face, InGaSb₂'s ordered cell has planes with unlike shares of In and Ga, where a random alloy's are alike. So its bare levels and the values belong to this ordering and ending, and needn't be the alloy's.", "InGaSb₂ is a small ordered cell, which stands for a crystal whose mixed atoms are usually disordered. Its gap and band edges may differ from a random one's by a few tenths of an eV.", "Nothing tests how far the two crystals would react in time, or whether this interface could be grown. Other faces, endings or oxygen contents can give very different values."], "caution": "Some of these results are doubtful; see the notes after them.", "substrate": {"formula": "InGaSb2", "space_group": "P-4m2", "lattice_lengths_A": [4.445, 4.445, 6.388], "face": "(100)", "cells_in_the_ending": 1, "outer_planes_before_relaxing": "InSb, GaSb at 2.2 Å", "on_the_relaxed_bare_face": "each element's outermost atom lies at a depth of 0.0 Å for Sb, 0.7 Å for In and 2.4 Å for Ga", "hse06_gap_eV": 0.11, "r2scan_rvv10_gap_without_spin_orbit_coupling_eV": 0.06, "spin_orbit_coupling_included": true, "bare_ionisation_energy_eV": 4.44, "bare_electron_affinity_eV": 4.32}, "film": {"formula": "TiSi", "space_group": "Pnma", "lattice_lengths_A": [6.5, 3.627, 4.988], "face": "(001)", "cells_in_the_ending": 1, "outer_planes_before_relaxing": "TiSi, TiSi at 1.2 Å, TiSi at 2.5 Å", "on_the_relaxed_bare_face": "each element's outermost atom lies at a depth of 0.0 Å for Si and 0.1 Å for Ti", "note": "The lattice lengths are the unstrained crystal's, and the bare levels the strained film's.", "bare_work_function_eV": 3.97}, "fit": "5 cells of TiSi(001) on 4 of InGaSb₂(100), with [100] along [001], in 113.6 Å² and 180 atoms; the film is strained by −1.7% and −2.0% in the plane and +0.9% along its normal", "values": {"electron_barrier_eV": -0.13, "hole_barrier_eV": 0.24, "work_of_separation_J_per_m2": 1.56, "shortest_distance_across_A": 2.67, "interface_dipole_eV": -0.22}, "standard_errors": {"electron_barrier_eV": 0.2, "hole_barrier_eV": 0.2, "interface_dipole_eV": 0.2}, "definitions": {"electron_barrier_eV": "The substrate's conduction edge less the Fermi level.", "hole_barrier_eV": "The Fermi level less the substrate's valence edge.", "work_of_separation_J_per_m2": "The energy to part the interface into two relaxed slabs, with the film still strained.", "shortest_distance_across_A": "The shortest distance between an atom of the substrate and one of the film.", "interface_dipole_eV": "How far joining raises the film's levels against the substrate's, from where a common vacuum level puts them.", "standard_errors": "Rough allowances for tied endings, a field in a slab, charge in r²SCAN's bands or a semimetal's gap on the k-mesh. They aren't statistical, and leave out the method's own error."}, "search": ["the learned potential PET-MAD, with D3's dispersion, relaxed 32 placings of 2 pairs of endings, and has a work of separation of 1.62 J/m² for this one", "InGaSb₂ ends, before relaxing and in one cell of its face, in InSb, GaSb at 2.2 Å", "TiSi ends, before relaxing and in one cell of its face, in TiSi, TiSi at 1.2 Å, TiSi at 2.5 Å", "InGaSb₂'s indices are on its ordered cell's axes, and its (100) is the (110) face of its parent zincblende"], "other_endings": ["in the same DFT with InGaSb₂ ending in GaSb, InSb at 2.2 Å, which ranks 0.11 J/m² behind: electron barrier −0.05 eV, hole barrier 0.17 eV, dipole −0.45 eV and work of separation 1.44 J/m², with a bare ionisation energy of 4.59 eV for InGaSb₂ and Si–Ga nearest across (its joined cell's furthest atom, of Sb, moved 1.03 Å; less sure, for charge in r²SCAN's own bands, a negative barrier and the start of a reaction or of mixing)"], "bonding": "shortest distance across 2.67 Å (Ti–Sb, the film's atom first); contacts within 1.17 times their covalent radii and 0.7 Å of both atoms' shortest: Ti–Sb 7.0 per nm² at 2.67–3.03 Å, Si–In 3.5 per nm² at 2.72–2.94 Å, Si–Sb 3.5 per nm² at 2.77–2.86 Å, Ti–In 7.0 per nm² at 2.81–3.03 Å", "structure": {"cell_A": [[0.0, 6.388, 0.0], [-17.779, 0.0, 0.0], [0.0, 0.0, 48.0]], "symbols": "Ga Sb In Sb Ga Sb In Sb Ga Sb In Sb Ga Sb In Sb Ga Sb In Sb Ga Sb In Sb Ga Sb In Sb Ga Sb In Sb Ga Sb In Sb Ga Sb In Sb Ga Sb In Sb Ga Sb In Sb Ga Sb In Sb Ga Sb In Sb Ga Sb In Sb Ga Sb In Sb Ga Sb In Sb Ga Sb In Sb Ga Sb In Sb Ga Sb In Sb Ti Si Si Ti Ti Si Si Ti Ti Si Si Ti Ti Si Si Ti Ti Si Si Ti Ti Si Si Ti Ti Si Si Ti Ti Si Si Ti Ti Si Si Ti Ti Si Si Ti Ti Si Si Ti Ti Si Si Ti Ti Si Si Ti Ti Si Si Ti Ti Si Si Ti Ti Si Si Ti Ti Si Si Ti Ti Si Si Ti Ti Si Si Ti Ti Si Si Ti Ti Si Si Ti Ti Si Si Ti Ti Si Si Ti Ti Si Si Ti Ti Si Si Ti", "substrate_atoms": 80, "positions_from_the_learned_potential_A": [[-11.11, 2.76, 8.17], [-13.34, 1.56, 7.3], [-13.33, 0.08, 9.74], [-11.11, 4.74, 9.9], [-11.11, 3.19, 12.07], [-13.33, 1.71, 12.07], [-13.33, 0.0, 14.29], [-11.11, 4.68, 14.29], [-11.11, 3.19, 16.51], [-13.33, 1.71, 16.51], [-13.33, 0.0, 18.73], [-11.11, 4.68, 18.73], [-11.11, 3.19, 20.95], [-13.33, 1.71, 20.95], [-13.33, 0.14, 23.32], [-11.17, 4.71, 23.17], [-11.01, 3.21, 25.36], [-13.34, 1.82, 25.66], [-13.31, 0.18, 28.08], [-10.32, 4.77, 27.43], [-6.67, 2.76, 8.17], [-8.89, 1.56, 7.3], [-8.89, 0.08, 9.74], [-6.67, 4.74, 9.9], [-6.67, 3.19, 12.07], [-8.89, 1.71, 12.07], [-8.89, 0.0, 14.29], [-6.67, 4.68, 14.29], [-6.67, 3.19, 16.51], [-8.89, 1.71, 16.51], [-8.89, 0.0, 18.73], [-6.67, 4.68, 18.73], [-6.67, 3.19, 20.95], [-8.89, 1.71, 20.95], [-8.92, 6.37, 23.17], [-6.68, 4.71, 23.1], [-6.62, 3.22, 25.24], [-8.81, 1.71, 25.39], [-8.43, 0.76, 28.0], [-6.38, 4.71, 27.44], [-2.23, 2.76, 8.17], [-4.45, 1.56, 7.3], [-4.44, 0.08, 9.74], [-2.22, 4.74, 9.9], [-2.22, 3.19, 12.07], [-4.44, 1.71, 12.07], [-4.44, 0.0, 14.29], [-2.22, 4.68, 14.29], [-2.22, 3.19, 16.51], [-4.44, 1.71, 16.51], [-4.44, 0.0, 18.73], [-2.22, 4.68, 18.73], [-2.22, 3.19, 20.95], [-4.44, 1.71, 20.95], [-4.45, 6.37, 23.14], [-2.22, 4.71, 23.1], [-2.29, 3.21, 25.24], [-4.45, 1.7, 25.35], [-4.43, 0.81, 27.99], [-2.53, 4.71, 27.44], [-15.56, 2.76, 8.17], [-0.0, 1.56, 7.3], [-17.78, 0.08, 9.74], [-15.56, 4.74, 9.9], [-15.56, 3.19, 12.07], [0.0, 1.71, 12.07], [0.0, 0.0, 14.29], [-15.56, 4.68, 14.29], [-15.56, 3.19, 16.51], [0.0, 1.71, 16.51], [0.0, 0.0, 18.73], [-15.56, 4.68, 18.73], [-15.56, 3.19, 20.95], [0.0, 1.71, 20.95], [-17.76, 6.36, 23.17], [-15.5, 4.71, 23.17], [-15.67, 3.21, 25.35], [-0.1, 1.71, 25.38], [-0.41, 0.75, 28.0], [-16.35, 4.77, 27.42], [-0.9, 1.39, 40.6], [-2.67, 6.09, 40.7], [-2.68, 3.0, 39.76], [-0.9, 4.79, 39.49], [-2.67, 0.61, 38.22], [-0.9, 2.42, 38.18], [-0.9, 5.59, 37.08], [-2.67, 3.8, 37.03], [-0.9, 1.58, 35.75], [-2.67, 6.17, 35.66], [-2.67, 2.98, 34.6], [-0.9, 4.76, 34.52], [-2.67, 0.6, 33.23], [-0.9, 2.4, 33.14], [-0.88, 5.6, 32.09], [-2.67, 3.79, 31.95], [-0.84, 1.59, 30.7], [-2.65, 6.19, 30.62], [-2.63, 2.85, 29.44], [-0.8, 4.7, 29.58], [-4.45, 1.39, 40.6], [-6.23, 6.09, 40.7], [-6.23, 3.0, 39.76], [-4.45, 4.79, 39.49], [-6.23, 0.61, 38.22], [-4.45, 2.42, 38.18], [-4.45, 5.59, 37.08], [-6.23, 3.8, 37.03], [-4.45, 1.58, 35.75], [-6.23, 6.17, 35.66], [-6.23, 2.98, 34.6], [-4.45, 4.77, 34.5], [-6.23, 0.6, 33.23], [-4.45, 2.4, 33.13], [-4.45, 5.6, 32.07], [-6.24, 3.79, 31.95], [-4.45, 1.6, 30.69], [-6.26, 6.19, 30.62], [-6.28, 2.85, 29.43], [-4.46, 4.69, 29.54], [-8.01, 1.39, 40.6], [-9.79, 6.09, 40.7], [-9.79, 3.0, 39.76], [-8.01, 4.79, 39.49], [-9.79, 0.61, 38.22], [-8.01, 2.42, 38.18], [-8.01, 5.59, 37.08], [-9.79, 3.8, 37.03], [-8.01, 1.58, 35.75], [-9.78, 6.17, 35.66], [-9.78, 2.98, 34.6], [-8.0, 4.76, 34.52], [-9.78, 0.61, 33.26], [-8.0, 2.4, 33.14], [-8.02, 5.6, 32.09], [-9.8, 3.78, 31.99], [-8.06, 1.6, 30.7], [-9.85, 6.18, 30.67], [-9.88, 2.87, 29.48], [-8.11, 4.7, 29.58], [-11.56, 1.39, 40.6], [-13.34, 6.09, 40.7], [-13.34, 3.0, 39.76], [-11.56, 4.79, 39.49], [-13.34, 0.61, 38.22], [-11.56, 2.42, 38.18], [-11.56, 5.59, 37.08], [-13.34, 3.8, 37.03], [-11.56, 1.58, 35.75], [-13.34, 6.17, 35.66], [-13.34, 2.98, 34.6], [-11.56, 4.75, 34.56], [-13.34, 0.62, 33.3], [-11.56, 2.4, 33.19], [-11.56, 5.59, 32.19], [-13.34, 3.78, 32.03], [-11.59, 1.6, 30.8], [-13.34, 6.21, 30.77], [-13.34, 2.83, 29.5], [-11.68, 4.66, 29.7], [-15.12, 1.39, 40.6], [-16.9, 6.09, 40.7], [-16.9, 3.0, 39.76], [-15.12, 4.79, 39.49], [-16.9, 0.61, 38.22], [-15.12, 2.42, 38.18], [-15.12, 5.59, 37.08], [-16.9, 3.8, 37.03], [-15.12, 1.58, 35.75], [-16.9, 6.17, 35.66], [-16.9, 2.98, 34.6], [-15.12, 4.75, 34.56], [-16.9, 0.61, 33.26], [-15.12, 2.4, 33.19], [-15.12, 5.59, 32.19], [-16.89, 3.78, 31.98], [-15.1, 1.6, 30.8], [-16.83, 6.18, 30.67], [-16.8, 2.87, 29.48], [-14.99, 4.66, 29.7]], "relaxed_positions_A": [[-11.11, 2.76, 8.17], [-13.34, 1.56, 7.3], [-13.33, 0.08, 9.74], [-11.11, 4.74, 9.9], [-11.11, 3.19, 12.07], [-13.33, 1.71, 12.07], [-13.33, 0.0, 14.29], [-11.11, 4.68, 14.29], [-11.11, 3.19, 16.51], [-13.33, 1.71, 16.51], [-13.33, 0.0, 18.73], [-11.11, 4.68, 18.73], [-11.11, 3.19, 20.95], [-13.33, 1.71, 20.95], [-13.34, 0.14, 23.33], [-11.16, 4.7, 23.18], [-11.02, 3.22, 25.41], [-13.34, 1.8, 25.68], [-13.32, 0.17, 28.07], [-10.26, 4.82, 27.44], [-6.67, 2.76, 8.17], [-8.89, 1.56, 7.3], [-8.89, 0.08, 9.74], [-6.67, 4.74, 9.9], [-6.67, 3.19, 12.07], [-8.89, 1.71, 12.07], [-8.89, 0.0, 14.29], [-6.67, 4.68, 14.29], [-6.67, 3.19, 16.51], [-8.89, 1.71, 16.51], [-8.89, 0.0, 18.73], [-6.67, 4.68, 18.73], [-6.67, 3.19, 20.95], [-8.89, 1.71, 20.95], [-8.92, 6.37, 23.18], [-6.67, 4.74, 23.07], [-6.62, 3.26, 25.22], [-8.79, 1.74, 25.37], [-8.33, 0.83, 27.99], [-6.35, 4.75, 27.42], [-2.23, 2.76, 8.17], [-4.45, 1.56, 7.3], [-4.44, 0.08, 9.74], [-2.22, 4.74, 9.9], [-2.22, 3.19, 12.07], [-4.44, 1.71, 12.07], [-4.44, 0.0, 14.29], [-2.22, 4.68, 14.29], [-2.22, 3.19, 16.51], [-4.44, 1.71, 16.51], [-4.44, 0.0, 18.73], [-2.22, 4.68, 18.73], [-2.22, 3.19, 20.95], [-4.44, 1.71, 20.95], [-4.45, 6.39, 23.16], [-2.22, 4.75, 23.07], [-2.28, 3.26, 25.22], [-4.45, 1.75, 25.33], [-4.45, 0.87, 27.99], [-2.54, 4.74, 27.42], [-15.56, 2.76, 8.17], [-0.0, 1.56, 7.3], [-17.78, 0.08, 9.74], [-15.56, 4.74, 9.9], [-15.56, 3.19, 12.07], [0.0, 1.71, 12.07], [0.0, 0.0, 14.29], [-15.56, 4.68, 14.29], [-15.56, 3.19, 16.51], [0.0, 1.71, 16.51], [0.0, 0.0, 18.73], [-15.56, 4.68, 18.73], [-15.56, 3.19, 20.95], [0.0, 1.71, 20.95], [-17.75, 6.37, 23.18], [-15.51, 4.7, 23.18], [-15.66, 3.23, 25.41], [-0.11, 1.75, 25.37], [-0.56, 0.83, 27.99], [-16.41, 4.83, 27.44], [-0.9, 1.35, 40.64], [-2.67, 6.04, 40.73], [-2.67, 2.96, 39.8], [-0.9, 4.75, 39.53], [-2.67, 0.57, 38.26], [-0.89, 2.37, 38.22], [-0.89, 5.55, 37.12], [-2.67, 3.76, 37.07], [-0.89, 1.54, 35.79], [-2.67, 6.13, 35.7], [-2.67, 2.93, 34.63], [-0.9, 4.74, 34.53], [-2.67, 0.54, 33.26], [-0.9, 2.36, 33.16], [-0.87, 5.55, 32.08], [-2.66, 3.74, 31.94], [-0.82, 1.56, 30.71], [-2.64, 6.15, 30.6], [-2.62, 2.83, 29.42], [-0.79, 4.67, 29.56], [-4.45, 1.35, 40.64], [-6.23, 6.04, 40.73], [-6.23, 2.96, 39.8], [-4.45, 4.75, 39.53], [-6.23, 0.57, 38.26], [-4.45, 2.37, 38.22], [-4.45, 5.55, 37.12], [-6.23, 3.76, 37.07], [-4.45, 1.54, 35.79], [-6.23, 6.13, 35.7], [-6.23, 2.93, 34.63], [-4.45, 4.74, 34.51], [-6.23, 0.54, 33.26], [-4.45, 2.36, 33.15], [-4.45, 5.56, 32.06], [-6.23, 3.74, 31.94], [-4.45, 1.57, 30.71], [-6.26, 6.15, 30.6], [-6.28, 2.83, 29.42], [-4.45, 4.68, 29.52], [-8.01, 1.35, 40.64], [-9.78, 6.04, 40.73], [-9.78, 2.96, 39.8], [-8.01, 4.75, 39.53], [-9.78, 0.57, 38.26], [-8.01, 2.37, 38.22], [-8.01, 5.55, 37.12], [-9.78, 3.76, 37.07], [-8.01, 1.54, 35.79], [-9.78, 6.13, 35.7], [-9.78, 2.93, 34.63], [-8.0, 4.74, 34.53], [-9.78, 0.55, 33.28], [-8.0, 2.36, 33.16], [-8.02, 5.55, 32.08], [-9.8, 3.73, 31.99], [-8.08, 1.56, 30.71], [-9.87, 6.14, 30.64], [-9.88, 2.84, 29.46], [-8.11, 4.67, 29.56], [-11.56, 1.35, 40.64], [-13.34, 6.04, 40.73], [-13.34, 2.96, 39.8], [-11.56, 4.75, 39.53], [-13.34, 0.57, 38.26], [-11.56, 2.37, 38.22], [-11.56, 5.55, 37.12], [-13.34, 3.76, 37.07], [-11.56, 1.54, 35.79], [-13.34, 6.13, 35.7], [-13.34, 2.93, 34.63], [-11.56, 4.72, 34.58], [-13.34, 0.56, 33.31], [-11.56, 2.36, 33.21], [-11.56, 5.55, 32.19], [-13.34, 3.75, 32.03], [-11.6, 1.57, 30.83], [-13.34, 6.16, 30.77], [-13.34, 2.77, 29.46], [-11.69, 4.61, 29.69], [-15.12, 1.35, 40.64], [-16.9, 6.04, 40.73], [-16.9, 2.96, 39.8], [-15.12, 4.75, 39.53], [-16.9, 0.57, 38.26], [-15.12, 2.37, 38.22], [-15.12, 5.55, 37.12], [-16.89, 3.76, 37.07], [-15.12, 1.54, 35.79], [-16.89, 6.13, 35.7], [-16.89, 2.93, 34.63], [-15.12, 4.72, 34.58], [-16.9, 0.55, 33.28], [-15.12, 2.36, 33.21], [-15.12, 5.55, 32.19], [-16.88, 3.73, 31.99], [-15.08, 1.57, 30.83], [-16.81, 6.14, 30.64], [-16.8, 2.84, 29.46], [-14.99, 4.61, 29.69]], "largest_force_eV_per_A": 0.021}, "notes_on_the_results": {"warnings": ["r²SCAN inverts InGaSb₂'s bands, at least with spin–orbit coupling, so its shifts are those of its p and s levels at Γ, which were told apart once beforehand. Its edges are less sure for that.", "The Fermi level has reached r²SCAN's own conduction band, whose carriers hold it back, so the barriers are less sure. The edges are read just behind the relaxed atoms.", "A negative barrier's size isn't reliable, since the edges were corrected after the charge had settled, and the k-mesh misses the band's extremum. It means that there is little or no barrier, and that the other is about the gap."]}, "run_times": ["structure search with the learned potential PET-MAD and D3 (180 atoms): 244 s on 16 vCPUs (AMD EPYC).", "r²SCAN+rVV10 potentials and edges of a bulk crystal in our DFT code (4 atoms): 4 s on 16 vCPUs (AMD EPYC).", "HSE06 band edges of a bulk crystal in our DFT code (4 atoms): 6 s on 16 vCPUs (AMD EPYC).", "r²SCAN+rVV10 relaxation of a slab in our DFT code, 5 runs (80 to 180 atoms): 120 to 879 s each on 16 vCPUs (AMD EPYC, Intel Xeon).", "r²SCAN+rVV10 single point of a slab in our DFT code, 2 runs (180 atoms): 305 to 348 s each on 60 vCPUs (Intel Xeon).", "r²SCAN+rVV10 single point of a slab in our DFT code, 3 runs (80 to 100 atoms): 99 to 238 s each on 16 vCPUs (Intel Xeon)."]}